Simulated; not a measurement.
{"formula": "Sr2SiSe2S2", "space_group": "P2_1/m", "property": "infrared spectrum", "method": {"name": "r²SCAN+rVV10, from the harmonic vibrations at Γ and the Born charges, with the response to a field in r²SCAN", "program": "dft", "known_error": "In our tests of r²SCAN on 200 measured infrared and Raman lines of 41 crystals, half of the frequencies were within 1.6% and nine in ten within 7%, soft ones worst, but no intensity was compared with a measurement."}, "notes": ["By symmetry, the optical modes are 13Ag + 8Bg, seen in Raman spectra alone; and 7Au + 11Bu, seen in infrared spectra alone.", "Only a few kinds of bond are examined in naming a mode's motion, so it may also stretch others.", "The lines are at their harmonic, transverse frequencies. Stability away from Γ wasn't calculated. Intensities are areas, averaged over directions and for a mole of the formula as it's written. A relative one has the largest as 100, and is null where symmetry forbids the line. Brackets give the direction of the field that is absorbed. Only the main shares of the kinetic energy are given.", "The remaining notes are on the crystal's structure and ground state.", "The gap in r²SCAN+rVV10 is typically 20 to 30% too narrow, by our tests."], "caution": "Some of these results are doubtful; see the notes after them.", "structure": {"cell": {"a": 6.773, "b": 6.647, "c": 8.355, "beta": 108.03}, "sites": [["Sr", "2e", 0.219, 0.25, 0.0514], ["Sr", "2e", 0.2517, 0.25, 0.5631], ["Si", "2e", 0.7838, 0.25, 0.2013], ["Se", "2e", 0.591, 0.25, 0.3802], ["Se", "2e", 0.6127, 0.25, 0.9221], ["S", "4f", 0.0112, 0.5011, 0.7425]], "relaxed_in": "r²SCAN+rVV10", "starting_structure": "a guess, made by putting other elements into another crystal's structure, and relaxing or resizing it with learned potentials"}, "values": {"infrared_active_lines": 18, "strongest_line_cm-1": 440, "its_intensity_km_per_mol": 441, "total_intensity_km_per_mol": 2050, "highest_polar_longitudinal_frequency_cm-1": 543, "lines": [{"frequency_cm-1": 38, "symmetry": "Au (∥ b)", "relative_intensity": 23, "raman_active": false, "kinetic_energy": "Se 53%, Sr 38%"}, {"frequency_cm-1": 59, "symmetry": "Bg", "relative_intensity": null, "raman_active": true, "kinetic_energy": "Se 48%, Sr 44%"}, {"frequency_cm-1": 64, "symmetry": "Ag", "relative_intensity": null, "raman_active": true, "kinetic_energy": "Sr 50%, Se 39%"}, {"frequency_cm-1": 66, "symmetry": "Au (∥ b)", "relative_intensity": 0, "raman_active": false, "kinetic_energy": "Se 72%, Sr 25%", "motion": "turns SiSe₂S₂ groups"}, {"frequency_cm-1": 71, "symmetry": "Bg", "relative_intensity": null, "raman_active": true, "kinetic_energy": "Se 57%, Sr 39%"}, {"frequency_cm-1": 74, "symmetry": "Au (∥ b)", "relative_intensity": 0, "raman_active": false, "kinetic_energy": "Sr 75%, Se 25%"}, {"frequency_cm-1": 86, "symmetry": "Bu (⊥ b)", "relative_intensity": 7, "raman_active": false, "kinetic_energy": "Sr 84%"}, {"frequency_cm-1": 88, "symmetry": "Ag", "relative_intensity": null, "raman_active": true, "kinetic_energy": "Sr 56%, Se 34%"}, {"frequency_cm-1": 88, "symmetry": "Bg", "relative_intensity": null, "raman_active": true, "kinetic_energy": "Se 51%, Sr 35%"}, {"frequency_cm-1": 89, "symmetry": "Ag", "relative_intensity": null, "raman_active": true, "kinetic_energy": "Se 49%, Sr 42%"}, {"frequency_cm-1": 92, "symmetry": "Bg", "relative_intensity": null, "raman_active": true, "kinetic_energy": "Sr 68%, Se 30%"}, {"frequency_cm-1": 96, "symmetry": "Bu (⊥ b)", "relative_intensity": 3, "raman_active": false, "kinetic_energy": "Se 79%, Sr 15%", "motion": "turns SiSe₂S₂ groups"}, {"frequency_cm-1": 107, "symmetry": "Ag", "relative_intensity": null, "raman_active": true, "kinetic_energy": "Sr 84%"}, {"frequency_cm-1": 117, "symmetry": "Ag", "relative_intensity": null, "raman_active": true, "kinetic_energy": "Se 61%, Sr 22%", "motion": "shifts SiSe₂S₂ groups"}, {"frequency_cm-1": 123, "symmetry": "Ag", "relative_intensity": null, "raman_active": true, "kinetic_energy": "Sr 47%, Se 46%"}, {"frequency_cm-1": 125, "symmetry": "Bu (⊥ b)", "relative_intensity": 42, "raman_active": false, "kinetic_energy": "Sr 64%, Se 33%"}, {"frequency_cm-1": 133, "symmetry": "Bu (⊥ b)", "relative_intensity": 36, "raman_active": false, "kinetic_energy": "Sr 46%, Se 43%"}, {"frequency_cm-1": 137, "symmetry": "Ag", "relative_intensity": null, "raman_active": true, "kinetic_energy": "Sr 51%, Se 32%"}, {"frequency_cm-1": 143, "symmetry": "Bg", "relative_intensity": null, "raman_active": true, "kinetic_energy": "S 71%, Si 17%", "motion": "turns SiSe₂S₂ groups"}, {"frequency_cm-1": 150, "symmetry": "Ag", "relative_intensity": null, "raman_active": true, "kinetic_energy": "Se 43%, Sr 40%"}, {"frequency_cm-1": 151, "symmetry": "Bu (⊥ b)", "relative_intensity": 5, "raman_active": false, "kinetic_energy": "Sr 59%, Se 31%"}, {"frequency_cm-1": 154, "symmetry": "Bu (⊥ b)", "relative_intensity": 11, "raman_active": false, "kinetic_energy": "Se 38%, Sr 37%"}, {"frequency_cm-1": 155, "symmetry": "Au (∥ b)", "relative_intensity": 24, "raman_active": false, "kinetic_energy": "S 59%, Sr 19%, Si 18%"}, {"frequency_cm-1": 180, "symmetry": "Au (∥ b)", "relative_intensity": 0, "raman_active": false, "kinetic_energy": "S 96%", "motion": "bends SiSe₂S₂ groups"}, {"frequency_cm-1": 196, "symmetry": "Bg", "relative_intensity": null, "raman_active": true, "kinetic_energy": "S 80%", "motion": "bends SiSe₂S₂ groups"}, {"frequency_cm-1": 199, "symmetry": "Au (∥ b)", "relative_intensity": 14, "raman_active": false, "kinetic_energy": "S 79%", "motion": "bends SiSe₂S₂ groups"}, {"frequency_cm-1": 204, "symmetry": "Bg", "relative_intensity": null, "raman_active": true, "kinetic_energy": "S 91%", "motion": "bends SiSe₂S₂ groups"}, {"frequency_cm-1": 226, "symmetry": "Bu (⊥ b)", "relative_intensity": 21, "raman_active": false, "kinetic_energy": "S 71%, Se 22%", "motion": "bends SiSe₂S₂ groups"}, {"frequency_cm-1": 242, "symmetry": "Ag", "relative_intensity": null, "raman_active": true, "kinetic_energy": "S 72%, Se 23%", "motion": "bends SiSe₂S₂ groups"}, {"frequency_cm-1": 246, "symmetry": "Ag", "relative_intensity": null, "raman_active": true, "kinetic_energy": "S 67%, Se 30%", "motion": "bends SiSe₂S₂ groups"}, {"frequency_cm-1": 254, "symmetry": "Bu (⊥ b)", "relative_intensity": 7, "raman_active": false, "kinetic_energy": "S 62%, Se 35%", "motion": "bends SiSe₂S₂ groups"}, {"frequency_cm-1": 324, "symmetry": "Bu (⊥ b)", "relative_intensity": 21, "raman_active": false, "kinetic_energy": "S 62%, Si 22%, Se 15%", "motion": "stretches Si–Se symmetrically"}, {"frequency_cm-1": 326, "symmetry": "Ag", "relative_intensity": null, "raman_active": true, "kinetic_energy": "S 62%, Si 21%, Se 16%", "motion": "stretches Si–Se symmetrically"}, {"frequency_cm-1": 433, "symmetry": "Ag", "relative_intensity": null, "raman_active": true, "kinetic_energy": "Si 84%", "motion": "stretches Si–Se antisymmetrically"}, {"frequency_cm-1": 440, "symmetry": "Bu (⊥ b)", "relative_intensity": 100, "raman_active": false, "kinetic_energy": "Si 85%", "motion": "stretches Si–Se antisymmetrically"}, {"frequency_cm-1": 519, "symmetry": "Ag", "relative_intensity": null, "raman_active": true, "kinetic_energy": "Si 60%, S 39%", "motion": "stretches Si–S symmetrically"}, {"frequency_cm-1": 521, "symmetry": "Bu (⊥ b)", "relative_intensity": 69, "raman_active": false, "kinetic_energy": "Si 58%, S 40%", "motion": "stretches Si–S symmetrically"}, {"frequency_cm-1": 522, "symmetry": "Au (∥ b)", "relative_intensity": 81, "raman_active": false, "kinetic_energy": "Si 61%, S 39%", "motion": "stretches Si–S antisymmetrically"}, {"frequency_cm-1": 525, "symmetry": "Bg", "relative_intensity": null, "raman_active": true, "kinetic_energy": "Si 61%, S 39%", "motion": "stretches Si–S antisymmetrically"}]}, "ground_state": {"method": "r²SCAN+rVV10", "program": "dft", "energy_above_hull_meV_per_atom": 0, "magnetic_order": "none"}, "notes_on_the_results": {"notes": ["The second strongest line, at 522 cm⁻¹, is 81% as strong as the strongest, so a small error could make them change places.", "The Born charges, as means over directions and each element's atoms, are 2.56 for Sr, 2.48 for Si, −1.93 for Se and −1.87 for S. A line's dipole needn't follow from the mean Born charges, since their principal values run from 1.99 to 3.15 for Sr and from −2.99 to −1.43 for Se."]}, "run_times": {"this_property": ["r²SCAN+rVV10 finite-difference Γ-point phonons with their ground state (14 atoms, 24 k-points): 82 s on 16 vCPUs (AMD EPYC).", "r²SCAN DFPT permittivity and Born charges with their ground state (14 atoms, 24 k-points, further k-points of its own for the field's response): 23 s on 16 vCPUs (AMD EPYC).", "Together these used 28 vCPU-minutes."]}}